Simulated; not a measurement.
{"property": "ideal tensile strength", "host": "Co", "host_structure": "hcp", "load": "tension along [0 0 0 1]", "hydrostatic_pressure_GPa": 4, "series": ["The ideal strength of hcp Co in tension along [0 0 0 1], by pressure"], "definition": "The crystal is stretched along [0 0 0 1], which is z, with its atoms and the other five stresses relaxed. The x axis is along [2 -1 -1 0]. The pressure, which is negative in tension, is applied first and kept. Strains are from that state, and stresses are beyond it. The ideal strength is the first peak of the true stress against the engineering strain, along a path that keeps the cell's periodicity and the symmetry that the load leaves. It is an upper bound for a crystal with no defects, and real ones usually fail far below it.", "method": "PBEsol, r²SCAN and RPBE each relaxed the crystal and followed its own path, in VASP 6.6.1 (a patched build), in a cell of 2 atoms with 17,496 k-points and Methfessel–Paxton smearing of 0.16 eV. All values are from plane waves to 600 eV and the PAW dataset Co_sv_GW. Stresses were corrected for the basis's Pulay stress. An optimiser of ours relaxed whatever the load's symmetry leaves free, until what was left should change the stress by about 1% or 0.02 GPa, though a point, even the peak, can be some 6% high where the crystal is about to give way. The highest point was then nudged, within that symmetry, and relaxed again more tightly. A fall of under 2% or 0.12 GPa isn't counted as a peak. The peak is the highest calculated point, so its strain can be off by half a step, and its stress can be about 2% low. The runs had collinear spin, from a ferromagnetic start. PBEsol's path was tested near its highest stress, and further back if it was unstable there. The test took the phonons by finite displacements (Phonopy), at the 18 wavevectors of a supercell of 36 atoms with 288 k-points, and long waves in every direction from the elastic constants under that stress. It misses instabilities at other wavevectors, and any that has healed by that strain. Wavevectors are in the conventional cell's reciprocal vectors. There is no spin–orbit coupling, zero-point motion or temperature.", "known_errors": "Values of this sort haven't been checked against measurements. In a sample of cases, a finer k-mesh with less smearing moved most peaks by under 1%, but several metals' by up to 7%. Where a curve pauses, the mesh can also decide whether that pause counts as the first peak, and so change the value severalfold. Single points in a second code, our DFT code, on the same structures gave most peak stresses within 2%, and all over 1 GPa within 6%. A metal's first slope is less certain than its peak. r²SCAN overstates ferromagnetic metals' moments, so PBEsol is the main method here.", "doubts": ["r²SCAN wrongly puts hcp Co 33 meV an atom above fcc, and in it the basal planes gain about 4 meV an atom by pairing up, even with no load. Where the load's symmetry allows, its path falls into that form, so an early peak of its own is probably the functional's fault."], "peak_stress_GPa": {"PBEsol": 44.5, "r2SCAN": 42.4, "RPBE": 36.2}, "agreement": "The methods span 8.3 GPa, or 20% of their mean size.", "strain_at_the_peak_percent": {"PBEsol": 27.5, "r2SCAN": 32.5, "RPBE": 27.5}, "how_the_path_ends": {"PBEsol, r2SCAN and RPBE": "The stress passes through a smooth peak."}, "earlier_instability": "In PBEsol the path becomes unstable at about 10.8% strain and 33.0 GPa, which is 74% of its highest stress, by a soft phonon at q = (0.667, -0.333, 0.5). Beyond that the crystal would leave this path. It may fail there, or turn into a less symmetric form that carries more, which wasn't followed.", "unstrained_crystal": {"space_group": "P6_3/mmc (194)", "conventional_cell_to_which_the_indices_refer": {"PBEsol": {"a_ang": 2.445, "c_ang": 3.948, "gamma": 120.0}, "r2SCAN": {"a_ang": 2.456, "c_ang": 3.99, "gamma": 120.0}, "RPBE": {"a_ang": 2.5, "c_ang": 4.043, "gamma": 120.0}}, "structure_PBEsol": {"cell_ang": [[2.445, 0.0, 0.0], [-1.222, 2.117, 0.0], [0.0, 0.0, 3.948]], "atoms_ang": ["Co 0.000 1.412 0.987", "Co 1.222 0.706 2.961"]}}, "path_PBEsol": {"columns": ["strain_percent", "stress_GPa", "enthalpy_meV_per_atom", "volume_change_percent", "strain_along_x_percent", "strain_along_y_percent", "the_Co–Co_bond_that_stretches_most_ang", "moment_muB_per_cell"], "rows": ["0.0 | -0.01 | 0.0 | 0.0 | 0.0 | 0.0 | 2.427 | 3.12", "1.0 | 4.28 | 1.4 | 0.6 | -0.2 | -0.2 | 2.441 | 3.14", "2.5 | 10.2 | 8.3 | 1.4 | -0.5 | -0.5 | 2.463 | 3.16", "5.0 | 18.8 | 31.4 | 3.0 | -1.0 | -1.0 | 2.5 | 3.2", "7.5 | 25.7 | 66.2 | 4.6 | -1.4 | -1.4 | 2.538 | 3.24", "10.0 | 31.5 | 110.6 | 6.4 | -1.7 | -1.7 | 2.577 | 3.28", "12.5 | 36.1 | 162.7 | 8.0 | -2.0 | -2.0 | 2.617 | 3.31", "15.0 | 39.6 | 220.8 | 9.9 | -2.2 | -2.2 | 2.657 | 3.35", "17.5 | 41.9 | 282.8 | 11.6 | -2.6 | -2.6 | 2.697 | 3.38", "20.0 | 43.5 | 347.5 | 13.4 | -2.8 | -2.8 | 2.738 | 3.41", "22.5 | 44.2 | 413.6 | 15.1 | -3.0 | -3.0 | 2.779 | 3.43", "25.0 | 44.5 | 480.3 | 17.1 | -3.2 | -3.2 | 2.821 | 3.46", "27.5 | 44.5 | 546.9 | 18.9 | -3.4 | -3.4 | 2.863 | 3.47", "30.0 | 44.4 | 613.2 | 20.9 | -3.6 | -3.6 | 2.905 | 3.49", "32.5 | 44.1 | 678.8 | 22.7 | -3.8 | -3.8 | 2.948 | 3.5", "35.0 | 43.6 | 743.7 | 24.8 | -3.8 | -3.8 | 2.991 | 3.51"]}, "tests_of_stability_PBEsol": {"columns": ["strain_percent", "lowest_phonon", "stiffness_of_the_softest_long_wave_GPa"], "rows": ["7.5 | 2.76 THz at q = (0.667, -0.333, 0.5) | 63.5", "10.0 | 1.32 THz at q = (0.667, -0.333, 0.5) | 49.0", "12.5 | 1.91i THz at q = (0.667, -0.333, 0.5) | 35.0", "20.0 | 3.97i THz at q = (0.667, -0.333, 0.5) | -2.4"]}, "path_r2SCAN_strain_percent_and_stress_GPa": "0.0 -0.02; 1.0 3.59; 2.5 8.51; 5.0 16.2; 7.5 22.2; 10.0 27.1; 12.5 30.6; 15.0 33.5; 17.5 35.4; 20.0 37.2; 22.5 39.0; 25.0 40.4; 27.5 41.5; 30.0 42.2; 32.5 42.4; 35.0 42.1; 37.5 41.6; 40.0 40.6", "path_RPBE_strain_percent_and_stress_GPa": "0.0 0.01; 1.0 3.47; 2.5 8.17; 5.0 15.1; 7.5 20.8; 10.0 25.5; 12.5 29.2; 15.0 31.9; 17.5 33.8; 20.0 35.0; 22.5 35.8; 25.0 36.1; 27.5 36.2; 30.0 36.2; 32.5 35.9; 35.0 35.5; 37.5 35.0", "at_the_highest_stress_PBEsol": {"space_group": "P6_3/mmc (194)", "stresses_xx_yy_zz_yz_xz_xy_GPa_tension_positive": [0.02, 0.02, 44.5, 0.0, 0.0, 0.0], "bonds_in_the_cell_with_their_lengths_unstrained_and_here_ang": ["6 Co–Co: 2.43 to 2.86", "6 Co–Co: 2.44 to 2.36"], "structure": {"cell_ang": [[2.361, 0.0, 0.0], [-1.181, 2.045, 0.0], [0.0, 0.0, 5.034]], "atoms_ang": ["Co 0.000 1.363 1.259", "Co 1.181 0.682 3.776"]}}, "run_times": ["PBEsol relaxation of the crystal, in VASP, 2 runs (2 atoms): 182 to 621 s each on 16 vCPUs (AMD EPYC).", "PBEsol relaxations along the path, in VASP, 2 runs (2 atoms): 288 to 1,283 s each on 16 vCPUs (AMD EPYC).", "PBEsol phonons and stiffness of the unstrained crystal, in VASP (36 atoms): 15,939 s on 32 vCPUs (Intel Xeon).", "PBEsol phonons and stiffness of the strained crystal, in VASP, 4 runs (36 atoms): 14,885 to 25,494 s each on 32 vCPUs (AMD EPYC).", "r²SCAN relaxation of the crystal, in VASP (2 atoms): 413 s on 16 vCPUs (AMD EPYC).", "r²SCAN relaxations along the path, in VASP, 5 runs (2 atoms): 915 to 1,500 s each on 16 vCPUs (AMD EPYC, Intel Xeon).", "RPBE relaxation of the crystal, in VASP (2 atoms): 242 s on 16 vCPUs (AMD EPYC).", "RPBE relaxations along the path, in VASP, 2 runs (2 atoms): 1,137 to 1,211 s each on 16 vCPUs (AMD EPYC)."]}